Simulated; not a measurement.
{"material": "R-3m Ba₃V₂O₈(0001) on P-3m1 La₂O₃(0001)", "family": "junctions of semiconductors and insulators", "design": {"substrate": "La2O3", "film": "Ba3V2O8", "fit": 1}, "method": "One abrupt interface between two stoichiometric slabs in vacuum, at 0 K, with the film strained to the substrate. Indices are on the axes of each space group's standard setting. Each crystal was relaxed beforehand in r²SCAN+rVV10 in VASP. The learned potential PET-MAD ranked its faces and endings, and with D3 chose the arrangement, and but for magnetic metals and some other magnets set the film's thinning and inner displacements and each slab's far face, which DFT holds as they are. r²SCAN+rVV10 in our DFT code (PAW, 480 eV, dipole correction) relaxed up to 6 Å on each side of the interface, and the same atoms of each slab alone, for up to three pairs of endings. The values are those of the pair with the highest work of separation less the cost of its two cuts, which is the potential's less what the bare slabs gain in DFT. Band edges are those of the unstrained bulk crystals in HSE06, plus any spin–orbit shift from r²SCAN in VASP, lined up by the atoms' potentials in each slab's middle, and followed to the interface along any field there.", "check_against_measurements": {"summary": "The valence offsets were compared with published measurements on 103 pairs, whatever face was measured, and the conduction offsets on 40, many of them derived from measured gaps. They were 0.91 and 0.93 eV off (root mean square). Half of the valence offsets were within 0.38 eV, but 19 missed by over 1 eV, and the worst by 3.9 eV. Sorted afterwards, those with a face that is said to be made neutral by a partly filled plane, or with a warning of a field, did no better than predicting no change, and those with a gap of over 6 eV were about 1.2 eV off. The work and the dipole are unchecked. About a fifth of the library was added after this comparison: most of its magnets, ordered alloys and semimetals, every crystal of over 24 atoms, and those with Pr, Nd or a noble gas.", "properties": {"valence offset": {"bar": "missed, with a mean error in a change of 0.92 eV, against a bar of 0.35 and 1.76 for predicting no change", "least_change_taken_as_resolved": "0.95 eV"}, "conduction offset": {"bar": "missed, with a mean error in a change of 0.70 eV, against a bar of 0.35 and 1.42 for predicting no change", "least_change_taken_as_resolved": "0.95 eV"}}}, "known_limit": "Our DFT code often warns that a k-mesh, which is shifted off Γ, lacks the crystal's symmetry. For 107 bulk crystals with that warning, the HSE06 gaps were within 0.1 eV of VASP's. Its effect on the slabs is untested.", "warnings": ["Nothing tests how far the two crystals would react in time, or whether this interface could be grown. Other faces, endings or oxygen contents can give very different values."], "caution": "Some of these results are doubtful; see the notes after them.", "substrate": {"formula": "La2O3", "space_group": "P-3m1", "lattice_lengths_A": [3.924, 3.924, 6.077], "face": "(0001)", "cells_in_the_ending": 1, "outer_planes_before_relaxing": "O, La at 0.7 Å, O at 2.1 Å", "on_the_relaxed_bare_face": "each element's outermost atom lies at a depth of 0.0 Å for O and 0.6 Å for La", "hse06_gap_eV": 5.27, "r2scan_rvv10_gap_without_spin_orbit_coupling_eV": 4.18, "spin_orbit_coupling_included": true, "bare_ionisation_energy_eV": 6.37, "bare_electron_affinity_eV": 1.09}, "film": {"formula": "Ba3V2O8", "space_group": "R-3m", "lattice_lengths_A": [5.751, 5.751, 21.286], "face": "(0001)", "cells_in_the_ending": 1, "outer_planes_before_relaxing": "Ba, O₃ at 0.6 Å, V at 1.2 Å, BaO₂ at 2.7 Å", "on_the_relaxed_bare_face": "each element's outermost atom lies at a depth of 0.0 Å for Ba, 0.3 Å for O and 1.0 Å for V", "note": "The lattice lengths are the unstrained crystal's, and the bare levels the strained film's.", "hse06_gap_eV": 5.34, "r2scan_rvv10_gap_without_spin_orbit_coupling_eV": 4.16, "spin_orbit_coupling_included": true, "bare_ionisation_energy_eV": 5.56, "bare_electron_affinity_eV": 0.22}, "fit": "3 cells of Ba₃V₂O₈(0001) on 7 of La₂O₃(0001), with [1-100] along [5-4-10], in 93.3 Å² and 222 atoms; the film is strained by +4.2% and +4.2% in the plane and −2.5% along its normal", "values": {"valence_offset_eV": -0.93, "conduction_offset_eV": -0.86, "work_of_separation_J_per_m2": 0.66, "shortest_distance_across_A": 2.51, "interface_dipole_eV": -1.74, "alignment": "staggered (type II), with the lower conduction edge in Ba₃V₂O₈ and the higher valence edge in La₂O₃"}, "standard_errors": {}, "definitions": {"valence_offset_eV": "The film's valence edge less the substrate's.", "conduction_offset_eV": "The film's conduction edge less the substrate's.", "work_of_separation_J_per_m2": "The energy to part the interface into two relaxed slabs, with the film still strained.", "shortest_distance_across_A": "The shortest distance between an atom of the substrate and one of the film.", "interface_dipole_eV": "How far joining raises the film's levels against the substrate's, from where a common vacuum level puts them."}, "search": ["the learned potential PET-MAD, with D3's dispersion, relaxed 32 placings, and has a work of separation of 0.82 J/m² for this one", "La₂O₃ ends, before relaxing and in one cell of its face, in O, La at 0.7 Å, O at 2.1 Å", "Ba₃V₂O₈ ends, before relaxing and in one cell of its face, in Ba, O₃ at 0.6 Å, V at 1.2 Å, BaO₂ at 2.7 Å"], "other_endings": [], "bonding": "shortest distance across 2.51 Å (O–La, the film's atom first); contacts within 1.17 times their covalent radii and 0.7 Å of both atoms' shortest: O–La 3.2 per nm² at 2.51–2.52 Å, Ba–O 6.4 per nm² at 2.70–3.11 Å", "structure": {"cell_A": [[-1.962, 10.195, 0.0], [-7.848, -6.797, 0.0], [0.0, 0.0, 51.2]], "symbols": "O La O La O O La O La O O La O La O O La O La O O La O La O O La O La O O La O La O O La O La O O La O La O O La O La O O La O La O O La O La O O La O La O O La O La O O La O La O O La O La O O La O La O O La O La O O La O La O O La O La O O La O La O Ba O O O V O Ba O V O O O Ba Ba O O O V O Ba O V O O O Ba Ba O O O V O Ba O V O O O Ba Ba O O O V O Ba O V O O O Ba Ba O O O V O Ba O V O O O Ba Ba O O O V O Ba O V O O O Ba Ba O O O V O Ba O V O O O Ba Ba O O O V O Ba O V O O O Ba Ba O O O V O Ba O V O O O Ba", "substrate_atoms": 105, "positions_from_the_learned_potential_A": [[-5.89, -1.14, 6.68], [-3.93, -2.27, 7.3], [-5.88, -3.39, 8.84], [-5.89, -1.13, 10.33], [-3.92, -2.26, 11.01], [-5.89, -1.13, 12.77], [-3.92, -2.27, 13.43], [-5.89, -3.4, 14.92], [-5.89, -1.13, 16.41], [-3.92, -2.27, 17.07], [-5.89, -1.13, 18.92], [-3.96, -2.35, 19.55], [-5.67, -3.76, 21.08], [-5.9, -1.1, 24.11], [-3.8, -2.14, 23.43], [-7.85, 2.26, 6.68], [-5.89, 1.13, 7.3], [-7.85, 0.01, 8.84], [-7.85, 2.26, 10.33], [-5.88, 1.13, 11.01], [-7.85, 2.27, 12.77], [-5.89, 1.13, 13.43], [-7.85, 0.0, 14.92], [-7.85, 2.27, 16.41], [-5.89, 1.13, 17.07], [-7.85, 2.19, 18.87], [-5.8, 1.15, 19.54], [-8.29, 0.01, 21.09], [-7.95, 2.18, 22.27], [-6.04, 1.22, 23.43], [-3.93, 2.26, 6.68], [-1.96, 1.13, 7.3], [-3.92, 0.01, 8.84], [-3.93, 2.26, 10.33], [-1.96, 1.13, 11.01], [-3.92, 2.27, 12.77], [-1.96, 1.13, 13.43], [-3.92, 0.0, 14.92], [-3.92, 2.27, 16.41], [-1.96, 1.13, 17.07], [-3.92, 2.32, 18.79], [-1.95, 1.22, 19.47], [-3.71, 0.39, 21.08], [-3.9, 2.2, 22.76], [-1.78, 1.25, 23.25], [-5.89, 5.66, 6.68], [-3.93, 4.53, 7.3], [-5.88, 3.4, 8.84], [-5.89, 5.66, 10.33], [-3.92, 4.53, 11.01], [-5.89, 5.66, 12.77], [-3.92, 4.53, 13.43], [-5.89, 3.4, 14.92], [-5.89, 5.66, 16.41], [-3.92, 4.53, 17.07], [-5.84, 5.64, 18.8], [-3.93, 4.52, 19.61], [-5.93, 3.22, 20.92], [-5.95, 5.72, 22.76], [-3.92, 4.55, 22.87], [-7.85, -4.53, 6.68], [-7.85, 4.53, 7.3], [-7.85, -6.79, 8.84], [-7.85, -4.53, 10.33], [-7.85, 4.53, 11.01], [-7.85, -4.53, 12.77], [-7.85, 4.53, 13.43], [0.0, 0.0, 14.92], [-7.85, -4.53, 16.41], [-7.85, 4.53, 17.07], [-7.77, -4.49, 18.84], [-7.79, 4.49, 19.47], [-7.84, -6.76, 20.98], [-7.71, -4.57, 22.31], [-7.82, 4.33, 23.23], [-1.96, 5.66, 6.68], [-7.85, -2.27, 7.3], [-1.96, 3.4, 8.84], [-1.96, 5.66, 10.33], [-7.85, -2.26, 11.01], [-1.96, 5.66, 12.77], [-7.85, -2.27, 13.43], [-1.96, 3.4, 14.92], [-1.96, 5.66, 16.41], [-7.85, -2.27, 17.07], [-2.02, 5.64, 18.81], [-7.91, -2.21, 19.55], [-1.77, 3.4, 20.92], [-1.91, 5.76, 22.78], [-7.84, -2.4, 23.44], [-1.96, -1.14, 6.68], [-1.96, 7.92, 7.3], [-3.92, 6.8, 8.84], [-1.96, -1.13, 10.33], [-1.96, 7.93, 11.01], [-1.96, -1.13, 12.77], [-1.96, 7.93, 13.43], [-3.92, 6.8, 14.92], [-1.96, -1.13, 16.41], [-1.96, 7.93, 17.07], [-2.03, -1.09, 18.87], [-2.04, 7.9, 19.47], [-4.07, 6.97, 20.97], [-2.01, -0.98, 22.26], [-2.14, 8.06, 23.23], [-0.02, 0.06, 44.52], [-2.67, -0.31, 44.05], [-2.3, 2.49, 44.03], [-4.91, 1.41, 44.04], [-3.29, 1.19, 43.49], [-3.95, 4.59, 42.1], [-0.67, 3.47, 42.05], [-3.3, 1.18, 41.79], [-5.91, -1.07, 40.4], [-0.53, 1.62, 39.87], [-7.01, -2.28, 39.87], [-2.35, 4.25, 39.87], [-3.29, 1.2, 39.27], [-0.68, 3.46, 37.75], [-3.44, 3.04, 37.15], [-4.82, 0.15, 37.15], [-1.62, 0.4, 37.15], [-5.91, -1.07, 36.59], [-0.68, 3.47, 35.2], [-3.29, 1.2, 35.05], [-0.03, 0.07, 34.9], [-0.68, 3.46, 33.5], [-1.18, 5.02, 32.95], [-1.77, 2.25, 32.95], [-6.93, -3.68, 32.95], [-3.95, 4.6, 32.34], [-3.29, 1.2, 30.83], [-8.02, -4.89, 30.23], [-7.44, -2.12, 30.23], [-2.28, 3.8, 30.23], [-0.68, 3.47, 29.7], [-3.79, 1.27, 28.2], [-3.98, 4.64, 28.14], [-0.7, 3.42, 28.01], [-3.46, 1.04, 26.55], [-3.74, 2.5, 25.66], [-4.4, -0.27, 25.92], [-1.83, 0.59, 26.38], [-0.87, 3.03, 25.58], [-3.94, 4.59, 44.52], [-6.6, 4.23, 44.05], [-4.26, -3.18, 44.03], [-6.87, -4.25, 44.04], [-5.26, -4.47, 43.49], [-5.91, -1.07, 42.1], [-2.63, -2.19, 42.05], [-5.26, -4.49, 41.79], [-0.02, 0.06, 40.4], [-4.45, 6.15, 39.87], [-3.08, 9.05, 39.87], [-4.31, -1.41, 39.87], [-5.26, -4.46, 39.27], [-2.64, -2.2, 37.75], [-5.4, -2.62, 37.15], [-6.78, -5.51, 37.15], [-5.55, 4.93, 37.15], [-0.02, 0.06, 36.59], [-2.64, -2.2, 35.2], [-5.25, -4.47, 35.05], [-3.95, 4.6, 34.9], [-2.64, -2.2, 33.5], [-3.14, -0.65, 32.95], [-5.7, 6.78, 32.95], [-3.0, 7.65, 32.95], [-5.91, -1.07, 32.34], [-5.26, -4.47, 30.83], [-4.09, 6.44, 30.23], [-1.55, -0.98, 30.23], [-4.24, -1.87, 30.23], [-2.64, -2.2, 29.7], [-4.96, -4.19, 28.19], [-5.92, -1.07, 28.16], [-4.55, 7.95, 28.01], [-5.3, -4.27, 26.53], [-5.94, -2.78, 25.95], [-6.52, -5.43, 26.29], [-5.85, 5.44, 25.66], [-4.12, 8.1, 25.57], [-5.9, -1.07, 44.52], [-8.56, -1.44, 44.05], [-8.19, 1.35, 44.03], [-2.94, 7.08, 44.04], [-1.33, 6.86, 43.49], [-0.03, 0.06, 42.1], [-6.56, 2.34, 42.05], [-1.34, 6.84, 41.79], [-3.95, 4.6, 40.4], [-6.41, 0.49, 39.87], [-5.04, 3.38, 39.87], [-8.24, 3.12, 39.87], [-1.33, 6.86, 39.27], [-6.56, 2.33, 37.75], [-9.32, 1.91, 37.15], [-2.86, 5.81, 37.15], [-7.51, -0.73, 37.15], [-3.95, 4.6, 36.59], [-6.56, 2.33, 35.2], [-1.33, 6.86, 35.05], [-5.91, -1.07, 34.9], [-6.56, 2.33, 33.5], [-7.07, 3.88, 32.95], [-7.66, 1.12, 32.95], [-4.97, 1.99, 32.95], [-0.02, 0.07, 32.34], [-1.33, 6.86, 30.83], [-6.05, 0.78, 30.23], [-5.47, 3.55, 30.23], [-8.16, 2.66, 30.23], [-6.56, 2.33, 29.7], [-9.03, -0.36, 28.19], [-7.82, -6.72, 28.22], [-6.61, 2.4, 28.01], [-8.96, -0.0, 26.53], [-9.38, 1.64, 26.32], [-2.24, 5.81, 25.66], [-7.36, -0.19, 25.93], [-6.83, 2.69, 25.55]], "relaxed_positions_A": [[-5.89, -1.14, 6.68], [-3.93, -2.27, 7.3], [-5.88, -3.39, 8.84], [-5.89, -1.13, 10.33], [-3.92, -2.26, 11.01], [-5.89, -1.13, 12.77], [-3.92, -2.27, 13.43], [-5.89, -3.4, 14.92], [-5.89, -1.13, 16.41], [-3.92, -2.27, 17.07], [-5.89, -1.13, 18.91], [-3.96, -2.32, 19.55], [-5.73, -3.72, 21.05], [-5.89, -1.11, 24.08], [-3.8, -2.19, 23.43], [-7.85, 2.26, 6.68], [-5.89, 1.13, 7.3], [-7.85, 0.01, 8.84], [-7.85, 2.26, 10.33], [-5.88, 1.13, 11.01], [-7.85, 2.27, 12.77], [-5.89, 1.13, 13.43], [-7.85, 0.0, 14.92], [-7.85, 2.27, 16.41], [-5.89, 1.13, 17.07], [-7.85, 2.21, 18.9], [-5.82, 1.13, 19.55], [-8.21, 0.01, 21.05], [-7.94, 2.18, 22.29], [-6.01, 1.23, 23.42], [-3.93, 2.26, 6.68], [-1.96, 1.13, 7.3], [-3.92, 0.01, 8.84], [-3.93, 2.26, 10.33], [-1.96, 1.13, 11.01], [-3.92, 2.27, 12.77], [-1.96, 1.13, 13.43], [-3.92, 0.0, 14.92], [-3.92, 2.27, 16.41], [-1.96, 1.13, 17.07], [-3.93, 2.3, 18.82], [-1.97, 1.21, 19.48], [-3.73, 0.3, 21.04], [-3.92, 2.22, 22.65], [-1.84, 1.24, 23.22], [-5.89, 5.66, 6.68], [-3.93, 4.53, 7.3], [-5.88, 3.4, 8.84], [-5.89, 5.66, 10.33], [-3.92, 4.53, 11.01], [-5.89, 5.66, 12.77], [-3.92, 4.53, 13.43], [-5.89, 3.4, 14.92], [-5.89, 5.66, 16.41], [-3.92, 4.53, 17.07], [-5.85, 5.66, 18.82], [-3.93, 4.53, 19.59], [-5.89, 3.26, 20.98], [-5.93, 5.7, 22.67], [-3.92, 4.53, 22.98], [-7.85, -4.53, 6.68], [-7.85, 4.53, 7.3], [-7.85, -6.79, 8.84], [-7.85, -4.53, 10.33], [-7.85, 4.53, 11.01], [-7.85, -4.53, 12.77], [-7.85, 4.53, 13.43], [0.0, 0.0, 14.92], [-7.85, -4.53, 16.41], [-7.85, 4.53, 17.07], [-7.8, -4.5, 18.89], [-7.79, 4.51, 19.48], [-7.85, -6.78, 21.03], [-7.72, -4.57, 22.32], [-7.81, 4.36, 23.21], [-1.96, 5.66, 6.68], [-7.85, -2.27, 7.3], [-1.96, 3.4, 8.84], [-1.96, 5.66, 10.33], [-7.85, -2.26, 11.01], [-1.96, 5.66, 12.77], [-7.85, -2.27, 13.43], [-1.96, 3.4, 14.92], [-1.96, 5.66, 16.41], [-7.85, -2.27, 17.07], [-1.99, 5.64, 18.83], [-7.88, -2.22, 19.56], [-1.85, 3.44, 20.98], [-1.93, 5.71, 22.66], [-7.87, -2.4, 23.43], [-1.96, -1.14, 6.68], [-1.96, 7.92, 7.3], [-3.92, 6.8, 8.84], [-1.96, -1.13, 10.33], [-1.96, 7.93, 11.01], [-1.96, -1.13, 12.77], [-1.96, 7.93, 13.43], [-3.92, 6.8, 14.92], [-1.96, -1.13, 16.41], [-1.96, 7.93, 17.07], [-2.01, -1.11, 18.9], [-2.01, 7.89, 19.48], [-4.04, 6.87, 20.99], [-2.0, -1.0, 22.28], [-2.13, 8.0, 23.2], [-0.01, 0.04, 44.56], [-2.67, -0.32, 44.09], [-2.29, 2.47, 44.07], [-4.9, 1.39, 44.08], [-3.29, 1.17, 43.53], [-3.94, 4.57, 42.14], [-0.66, 3.45, 42.09], [-3.29, 1.16, 41.83], [-5.9, -1.09, 40.44], [-0.52, 1.6, 39.91], [-7.0, -2.3, 39.91], [-2.34, 4.23, 39.91], [-3.29, 1.18, 39.3], [-0.67, 3.44, 37.79], [-3.43, 3.02, 37.18], [-4.81, 0.13, 37.19], [-1.62, 0.38, 37.19], [-5.9, -1.09, 36.63], [-0.67, 3.45, 35.23], [-3.28, 1.18, 35.09], [-0.02, 0.05, 34.94], [-0.67, 3.44, 33.54], [-1.17, 5.0, 32.98], [-1.77, 2.23, 32.99], [-6.92, -3.7, 32.99], [-3.94, 4.58, 32.38], [-3.29, 1.18, 30.87], [-8.01, -4.91, 30.26], [-7.43, -2.13, 30.26], [-2.27, 3.78, 30.27], [-0.67, 3.45, 29.72], [-3.76, 1.01, 28.31], [-3.99, 4.62, 28.02], [-0.71, 3.42, 28.04], [-3.44, 1.0, 26.65], [-3.71, 2.56, 25.97], [-4.4, -0.23, 25.91], [-1.81, 0.57, 26.39], [-0.9, 3.03, 25.59], [-3.93, 4.57, 44.56], [-6.59, 4.21, 44.09], [-4.26, -3.2, 44.07], [-6.86, -4.27, 44.08], [-5.25, -4.49, 43.53], [-5.9, -1.09, 42.14], [-2.63, -2.21, 42.09], [-5.26, -4.5, 41.83], [-0.02, 0.05, 40.44], [-4.44, 6.13, 39.91], [-3.07, 9.03, 39.91], [-4.3, -1.43, 39.91], [-5.25, -4.48, 39.3], [-2.63, -2.22, 37.79], [-5.39, -2.64, 37.18], [-6.77, -5.53, 37.19], [-5.54, 4.91, 37.19], [-0.02, 0.05, 36.63], [-2.63, -2.22, 35.23], [-5.25, -4.49, 35.09], [-3.94, 4.58, 34.94], [-2.63, -2.22, 33.54], [-3.14, -0.67, 32.98], [-5.69, 6.76, 32.99], [-3.0, 7.63, 32.99], [-5.9, -1.09, 32.38], [-5.25, -4.49, 30.87], [-4.08, 6.42, 30.26], [-1.54, -1.0, 30.26], [-4.23, -1.89, 30.27], [-2.64, -2.23, 29.72], [-5.11, -4.12, 28.29], [-5.91, -1.08, 28.17], [-4.54, 7.91, 28.03], [-5.32, -4.29, 26.61], [-5.89, -2.8, 25.94], [-6.53, -5.46, 26.32], [-5.81, 5.36, 25.9], [-4.11, 8.05, 25.58], [-5.9, -1.09, 44.56], [-8.55, -1.46, 44.09], [-8.18, 1.33, 44.07], [-2.94, 7.06, 44.08], [-1.32, 6.84, 43.53], [-0.02, 0.04, 42.14], [-6.55, 2.32, 42.09], [-1.33, 6.82, 41.83], [-3.94, 4.58, 40.44], [-6.41, 0.47, 39.91], [-5.04, 3.36, 39.91], [-8.23, 3.1, 39.91], [-1.32, 6.84, 39.3], [-6.56, 2.31, 37.79], [-9.32, 1.89, 37.18], [-2.85, 5.8, 37.19], [-7.5, -0.75, 37.19], [-3.94, 4.58, 36.63], [-6.56, 2.31, 35.23], [-1.32, 6.84, 35.09], [-5.9, -1.09, 34.94], [-6.56, 2.31, 33.54], [-7.06, 3.86, 32.98], [-7.65, 1.1, 32.99], [-4.96, 1.97, 32.99], [-0.02, 0.05, 32.38], [-1.32, 6.84, 30.87], [-6.05, 0.76, 30.26], [-5.47, 3.53, 30.26], [-8.16, 2.65, 30.27], [-6.55, 2.31, 29.72], [-8.84, -0.25, 28.3], [-7.82, -6.74, 28.24], [-6.57, 2.39, 28.04], [-8.94, 0.01, 26.63], [-9.37, 1.64, 26.34], [-2.32, 5.8, 25.95], [-7.39, -0.24, 25.91], [-6.81, 2.69, 25.56]], "largest_force_eV_per_A": 0.077}, "notes_on_the_results": {"warnings": ["The joined cell has rearranged, moving an atom of La in La₂O₃ by 1.6 Å, and another search could end elsewhere."]}, "run_times": ["structure search with the learned potential PET-MAD and D3 (222 atoms): 639 s on 16 vCPUs (AMD EPYC).", "r²SCAN+rVV10 potentials and edges of a bulk crystal in our DFT code, 2 runs (5 to 13 atoms): 6 s each on 16 vCPUs (AMD EPYC).", "HSE06 band edges of a bulk crystal in our DFT code, 2 runs (5 to 13 atoms): 7 to 21 s each on 16 vCPUs (AMD EPYC).", "r²SCAN+rVV10 relaxation of a slab in our DFT code, 3 runs (105 to 222 atoms): 71 to 1,217 s each on 16 vCPUs (AMD EPYC).", "r²SCAN+rVV10 single point of a slab in our DFT code (222 atoms): 420 s on 60 vCPUs (AMD EPYC).", "r²SCAN+rVV10 single point of a slab in our DFT code, 2 runs (105 to 117 atoms): 115 to 139 s each on 16 vCPUs (AMD EPYC)."]}